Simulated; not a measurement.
{"formula": "Rh6CuAl5", "space_group": "Cmmm", "property": "plasma frequency and Fermi velocity", "method": {"name": "r²SCAN", "program": "The DFT code and BoltzTraP2 26.3.1", "known_error": "In our tests on 28 metals, its plasma frequencies missed the measured ones by 13% in the median and were mostly too high, most of all in the magnets Fe and FeSn, at 1.7 and 2.6 times the measured."}, "notes": ["BoltzTraP2 interpolated the bands from 228 irreducible k-points. The sums over the Fermi surface are at 300 K, without spin–orbit coupling. The plasma frequency is Drude's, unscreened. All electrons are taken to have one mean free path λ, which isn't calculated. Correlations that make electrons heavier are left out."], "values": {"plasma_frequency_eV": 4.31, "rms_fermi_velocity_1e5_m_per_s": 6.19, "resistivity_times_mean_free_path_1e-16_ohm_m2": 18.0, "lowest_plasma_frequency_eV": 4.02, "highest_plasma_frequency_eV": 4.49, "resistivity_times_mean_free_path_along_best_axis_1e-16_ohm_m2": 16.9, "resistivity_times_mean_free_path_along_worst_axis_1e-16_ohm_m2": 20.3}, "structure": {"cell": {"a": 4.198, "b": 12.592, "c": 5.942}, "sites": [["Rh", "4k", 0, 0, 0.254], ["Rh", "8n", 0, 0.3317, 0.2501], ["Cu", "2b", 0.5, 0, 0], ["Al", "2c", 0.5, 0, 0.5], ["Al", "4i", 0, 0.163, 0], ["Al", "4j", 0, 0.1672, 0.5]], "relaxed_in": "r²SCAN", "starting_structure": "a guess, made by putting other elements into another crystal's structure, and relaxing or resizing it with learned potentials"}, "ground_state": {"method": "r²SCAN", "program": "dft", "energy_above_hull_meV_per_atom": 0, "magnetic_order": "none"}, "notes_on_the_results": {"notes": ["The plasma frequency is 4.49 eV along a, 4.40 along c and 4.02 along b, with a root mean square of 4.31. On their own k-mesh, these sums have 0.24 states per eV and atom at the Fermi level.", "The resistivity times λ is 16.9 × 10⁻¹⁶ Ω m² along c, 17.0 along a and 20.3 along b, with a harmonic mean of 18.0."]}, "run_times": {"this_property": ["r²SCAN single point with band energies, 3 runs (12 atoms, 320 k-points): from 10 s (bands at 99 k-points) to 15 s (bands at 228 k-points) on 16 vCPUs (AMD EPYC), summing to 38 s.", "BoltzTraP2, band interpolation and Boltzmann transport, 2 runs (12 atoms): 7 s (5 bands, 99 irreducible k-points) and 7 s (6 bands, 228 irreducible k-points) on 4 vCPUs (AMD EPYC).", "Together these used 11 vCPU-minutes."]}}